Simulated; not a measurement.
{"subject": "Segregation of F to the Σ11 (332)[1-10] symmetric tilt boundary of Cu (fcc)", "series": ["Guests at the Σ11 (332)[1-10] symmetric tilt boundary of Cu (fcc), in which the guest changes", "F at the grain boundaries of Cu (fcc), in which the boundary changes", "F at the Σ11 (332)[1-10] symmetric tilt boundary of fcc metals, in which the host changes"], "method": "Plane-wave PAW r²SCAN, at a cutoff of 570 eV, with no spin–orbit coupling, zero-point energy or entropy. The periodic cell has 248 sites and one guest for every 1.20 nm² of the boundary, 10.1 Å from its images. Its size is fixed, and its second boundary, whose atoms are held, is 12.1 Å away. The learned potential PET-MAD proposed forms at the boundary from 68 starts. r²SCAN relaxed 8 of those forms, mostly the likeliest to be lowest. The perfect crystal, in a cell of 108 sites, was searched likewise. The starts had the guest both on sites and in holes, and an atom that it replaces goes to the perfect crystal. A guest beside a vacancy wasn't tried, and a large one may lie lower there. Relaxations ran to 0.015 eV/Å, looser than the program's default, on 4 k-points with a Gaussian smearing of 0.25 eV. Each energy is a single point on 21 k-points, at a smearing of 0.15 eV, with a search for lower electronic states, extrapolated to no smearing. In those the program solves a few k-points and interpolates to the rest, which isn't its default, and the search's trials take a coarser mesh. The other cells' meshes are about as dense. The other methods are such single points on r²SCAN's lowest structures, scaled to their own volume of Cu: PBEsol (510 eV, lengths × 0.9964) and RPBE (510 eV, lengths × 1.0269). Neighbours are an element's atoms up to 1.25 times as far as its nearest. A segregation energy is a form's energy less that of the guest's lowest form in the perfect crystal, so a negative one means that the boundary binds it. Whether the guest would dissolve or precipitate isn't tested.", "known_errors": "In our tests on 14 cases in metals, twice the area moved the lowest segregation energy by 0.04 eV on average (6% of the mean size, and at most 0.20 eV), and the change in the work of separation by 0.05 eV on average (5% of the mean size, and at most 0.39 eV). Harder searches on other potentials found a form over 0.05 eV lower, in the bulk or at the boundary, in none of 40 random cases, and on the faces in 1 of 40.", "lab_check": "This sort missed its lab check, of segregation energies in metals. Differences between guests' enthalpies in one metal were off by 0.43 eV, or 139% of their measured size. The median of three of our higher-energy boundaries stood for a polycrystal. Ours is the lowest site's energy at 0 K, while a measurement is made hot, and averages over many sites.", "clean_boundary": {"method": "r²SCAN", "crystal": "fcc", "sigma": 11, "disorientation_deg": 50.48, "energy_J_m2": 0.771, "excess_volume_A": 0.24, "work_of_separation_J_m2": 2.65, "roomiest_hole_radius_A": 2.02, "roomiest_hole_radius_in_the_bulk_A": 1.79, "repeat_in_coincidence_cells": 1, "found_by": "A search of 1,352 trials on interatomic potentials, ranked by the learned PET-MAD, varied the grains' slide, the boundary's number of atoms and its repeat, at the crystal's composition. r²SCAN relaxed the lowest candidates, and this is the lowest of those that ended soundly, or the simplest that ties with it."}, "in_the_perfect_crystal": [{"form": "in place of Cu", "r²SCAN": {"site_without_the_guest": {"neighbours": "12 Cu at a mean 2.53 Å", "Voronoi_volume_A3": 11.4}, "guest_off_that_site_A": 0.41, "guest_to_neighbours_A": {"Cu": [2.27, 2.3, 2.31, 2.34, 2.56, 2.56, 2.62, 2.62, 2.81, 2.83, 2.84]}, "guest_Voronoi_volume_A3": 11.7, "largest_move_of_the_host_A": 0.05, "guest_Bader_charge_e": -0.75}}, {"form": "interstitial", "r²SCAN": {"nearest_site_of_the_clean_cell_A": 1.54, "guest_to_neighbours_A": {"Cu": [1.92, 1.92, 1.93, 1.93]}, "guest_Voronoi_volume_A3": 9.8, "largest_move_of_the_host_A": 0.38, "guest_Bader_charge_e": -0.76, "above_the_lowest_eV": 0.9}}], "at_the_boundary": [{"form": "in place of Cu, 0.3 Å from the plane", "such_places_per_nm2": 6.67, "r²SCAN": {"site_without_the_guest": {"neighbours": "11 Cu at a mean 2.56 Å", "Voronoi_volume_A3": 12.4}, "guest_off_that_site_A": 0.93, "guest_to_neighbours_A": {"Cu": [2.12, 2.13, 2.13, 2.25]}, "guest_Voronoi_volume_A3": 12.7, "largest_move_of_the_host_A": 0.26, "guest_Bader_charge_e": -0.76, "segregation_energy_eV": -0.84}}, {"form": "in place of Cu, 0.7 Å from the plane", "such_places_per_nm2": 6.67, "r²SCAN": {"site_without_the_guest": {"neighbours": "10 Cu at a mean 2.46 Å", "Voronoi_volume_A3": 11.5}, "guest_off_that_site_A": 0.76, "guest_to_neighbours_A": {"Cu": [2.02, 2.1, 2.1]}, "guest_Voronoi_volume_A3": 12.2, "largest_move_of_the_host_A": 0.19, "guest_Bader_charge_e": -0.76, "segregation_energy_eV": -0.77}}, {"form": "interstitial, 0.5 Å from the plane", "such_places_per_nm2": 6.67, "r²SCAN": {"nearest_site_of_the_clean_cell_A": 1.83, "guest_to_neighbours_A": {"Cu": [2.14, 2.15, 2.15, 2.25, 2.26, 2.28, 2.56, 2.58]}, "guest_Voronoi_volume_A3": 10.2, "largest_move_of_the_host_A": 0.35, "guest_Bader_charge_e": -0.78, "segregation_energy_eV": -0.75}}, {"form": "interstitial, 0.2 Å from the plane", "such_places_per_nm2": 6.67, "r²SCAN": {"nearest_site_of_the_clean_cell_A": 1.4, "guest_to_neighbours_A": {"Cu": [1.96, 1.98, 2.08, 2.08]}, "guest_Voronoi_volume_A3": 11.1, "largest_move_of_the_host_A": 0.56, "guest_Bader_charge_e": -0.77, "segregation_energy_eV": -0.69}}, {"form": "in place of Cu, 1.6 Å from the plane", "such_places_per_nm2": 6.67, "r²SCAN": {"site_without_the_guest": {"neighbours": "11 Cu at a mean 2.50 Å", "Voronoi_volume_A3": 11.5}, "guest_off_that_site_A": 0.88, "guest_to_neighbours_A": {"Cu": [2.12, 2.13, 2.18, 2.18]}, "guest_Voronoi_volume_A3": 12.2, "largest_move_of_the_host_A": 0.12, "guest_Bader_charge_e": -0.77, "segregation_energy_eV": -0.56}}, {"form": "in place of Cu, 1.0 Å from the plane (the roomiest site)", "such_places_per_nm2": 6.67, "r²SCAN": {"site_without_the_guest": {"neighbours": "12 Cu at a mean 2.63 Å", "Voronoi_volume_A3": 12.9}, "guest_off_that_site_A": 0.85, "guest_to_neighbours_A": {"Cu": [2.12, 2.18, 2.19, 2.49]}, "guest_Voronoi_volume_A3": 13.4, "largest_move_of_the_host_A": 0.14, "guest_Bader_charge_e": -0.76, "segregation_energy_eV": -0.52}}, {"form": "in place of Cu, 3.0 Å from the plane (the tightest site)", "such_places_per_nm2": 6.67, "r²SCAN": {"site_without_the_guest": {"neighbours": "12 Cu at a mean 2.53 Å", "Voronoi_volume_A3": 11.4}, "guest_off_that_site_A": 0.53, "guest_to_neighbours_A": {"Cu": [2.24, 2.24, 2.24, 2.38, 2.38, 2.61, 2.62, 2.76, 2.77]}, "guest_Voronoi_volume_A3": 11.6, "largest_move_of_the_host_A": 0.16, "guest_Bader_charge_e": -0.76, "segregation_energy_eV": -0.04}}], "lowest_form": {"segregation_energy_eV": {"r²SCAN": -0.84, "PBEsol": -0.77, "RPBE": -0.71}, "agreement": "The methods agree on the sign. In r²SCAN, PBEsol and RPBE the boundary binds the guest. They span 0.13 eV, or 15% of the largest."}, "cohesion": {"method": "The cell is parted at the weakest cut that was found for the clean boundary (others may be as weak) by 13 Å of vacuum, with a dipole correction, and relaxed. The change in the work of separation is the guest's energy on the faces less that in its lowest form at the boundary (Rice and Wang's measure), so a positive one strengthens it and a negative one embrittles it. This is ideal brittle parting, with no plasticity, and it matters only as far as the guest gathers there. r²SCAN relaxed 4 of the potential's forms on the faces.", "lab_check": "This sort passed its lab check, of the sign of a guest's effect on cohesion in metals. Most of those measurements are loose, and the size of the change is unchecked.", "with_the_guest_in_its_lowest_form_on_or_just_under_either_face": {"form": "added, 1.5 Å beyond the outermost plane of a face", "r²SCAN": {"guest_to_neighbours_A": {"Cu": [1.93, 1.93]}, "largest_move_of_the_host_A": 0.13, "guest_Bader_charge_e": -0.71, "change_in_work_function_eV": 0.37, "segregation_energy_eV": -2.76}, "change_in_work_of_separation_eV_per_guest": {"r²SCAN": -1.92, "PBEsol": -2.07, "RPBE": -1.89}, "at_this_coverage": {"r²SCAN": {"J_m2": -0.26, "percent_of_the_clean_work": -9.7}}, "agreement": "The methods agree on the sign. In r²SCAN, PBEsol and RPBE it lowers the work of separation of the boundary. They span 0.18 eV, or 9% of the largest."}, "with_the_guest_left_where_that_cut_finds_it": {"form": "1.0 Å beyond the outermost plane of a face, with one Cu site left empty 2.2 Å away", "r²SCAN": {"site_without_the_guest": {"neighbours": "9 Cu at a mean 2.52 Å"}, "guest_off_that_site_A": 2.19, "guest_to_neighbours_A": {"Cu": [1.94, 1.94]}, "largest_move_of_the_host_A": 0.12, "guest_Bader_charge_e": -0.72, "change_in_work_function_eV": 0.13, "segregation_energy_eV": -1.73}, "change_in_work_of_separation_eV_per_guest": {"r²SCAN": -0.89, "PBEsol": -0.98, "RPBE": -1.02}, "at_this_coverage": {"r²SCAN": {"J_m2": -0.12, "percent_of_the_clean_work": -4.5}}, "agreement": "The methods agree on the sign. In r²SCAN, PBEsol and RPBE it lowers the work of this parting, which isn't the easiest. They span 0.13 eV, or 13% of the largest."}}, "structure": {"about": "The lowest form at the boundary, relaxed in r²SCAN, in Å, from the guest outwards. The boundary is normal to z.", "cell": [[10.113, 0.0, 0.0], [5.057, 11.859, 0.0], [0.0, 0.0, 24.108]], "atoms": "F 0.00 0.00 0.00; Cu -0.01 -1.99 0.72; Cu 1.32 1.62 -0.39; Cu -1.33 1.62 -0.39; Cu -0.01 1.01 2.01; Cu 2.55 -0.52 -0.85; Cu -2.56 -0.52 -0.85; Cu 1.25 0.45 -2.72; Cu -1.26 0.45 -2.72; Cu 1.27 -1.08 2.62; Cu -1.28 -1.08 2.62; Cu 2.54 0.97 1.84; Cu -2.55 0.96 1.84; Cu 1.28 -2.84 -1.18; Cu -1.29 -2.84 -1.18; Cu 2.53 -2.14 0.84; Cu -2.54 -2.14 0.84; Cu -0.01 -1.73 -3.01; Cu 0.00 2.60 -2.43; Cu -0.01 3.76 -0.33; Cu 1.27 3.18 1.69; Cu -1.28 3.18 1.69; Cu 3.79 1.60 -0.35; Cu -3.80 1.60 -0.35; Cu 2.51 -1.74 -3.04; Cu -2.52 -1.74 -3.04; Cu -0.01 -3.24 2.89; Cu 2.52 2.60 -2.43; Cu -2.52 2.60 -2.43; Cu 0.00 -0.04 4.44; Cu 1.24 -4.25 0.90; Cu -1.26 -4.25 0.90; Cu 2.52 3.78 -0.32; Cu -2.53 3.78 -0.32; Cu 1.27 2.05 3.90; Cu -1.28 2.05 3.90; Cu 3.79 0.47 -2.73; Cu -3.79 0.47 -2.73; Cu 3.79 -1.06 2.61; Cu -3.80 -1.06 2.61; Cu 3.79 -2.80 -1.16; Cu -3.80 -2.81 -1.16; Cu 0.00 1.51 -4.65; Cu 2.53 -3.28 2.96; Cu -2.54 -3.28 2.96; Cu 2.53 -0.03 4.44; Cu -2.53 -0.03 4.44; Cu 1.26 -0.67 -4.94; Cu -1.26 -0.67 -4.94; Cu -5.06 -0.49 -0.82; Cu -0.01 -5.05 -1.23; Cu 3.79 3.19 1.69; Cu 1.26 -3.97 -3.33; Cu -1.27 -3.97 -3.33; Cu 1.25 4.83 -2.10; Cu -1.27 4.83 -2.10; Cu 5.05 0.95 1.81; Cu 1.26 -2.19 4.87; Cu -1.27 -2.19 4.87; Cu 2.53 1.51 -4.66; Cu -2.53 1.52 -4.66; Cu -0.01 4.25 3.57; Cu -5.06 -2.15 0.85; Cu -0.01 5.45 1.32; Cu 3.80 2.04 3.87; Cu 2.53 -5.08 -1.21; Cu -3.80 2.04 3.87; Cu -2.54 -5.08 -1.21; Cu -3.80 -4.31 0.91; Cu 1.26 3.69 -4.35; Cu -1.27 3.69 -4.35; Cu 0.00 -2.86 -5.26; Cu 2.53 4.26 3.56; Cu -2.54 4.26 3.56; Cu -5.06 -1.73 -3.04; Cu 2.54 5.48 1.31; Cu 5.05 2.61 -2.42; Cu -2.55 5.48 1.31; Cu 3.79 -0.67 -4.95; Cu -3.80 -0.67 -4.95; Cu 5.05 3.78 -0.32; Cu -3.80 -3.97 -3.32; Cu 1.25 -5.40 3.23; Cu -1.27 -5.40 3.23; Cu 3.79 4.82 -2.10; Cu 1.26 1.00 6.29; Cu -1.27 1.00 6.29; Cu 2.53 -2.86 -5.26; Cu -2.54 -2.86 -5.26; Cu 3.79 -2.19 4.87; Cu -3.79 -2.19 4.87; Cu 0.00 3.12 5.81; Cu -5.06 -3.28 2.96; Cu -5.06 -0.04 4.43; Cu 0.00 -4.36 5.15; Cu 3.79 3.69 -4.34; Cu -0.01 0.41 -6.87; Cu 0.00 -1.11 6.79; Cu 5.06 1.51 -4.65; Cu 0.00 5.84 -3.93; Cu 2.53 3.12 5.80; Cu -2.53 3.13 5.80; Cu 1.26 2.59 -6.58; Cu -1.27 2.59 -6.58; Cu 2.53 -4.37 5.18; Cu -2.53 -4.37 5.18; Cu -5.06 -5.05 -1.23; Cu 6.31 3.19 1.69; Cu 2.52 0.41 -6.87; Cu 2.52 -1.11 6.79; Cu -2.53 0.41 -6.87; Cu -2.53 -1.11 6.79; Cu -3.80 -5.42 3.24; Cu 3.79 1.00 6.29; Cu -3.80 1.00 6.29; Cu 2.52 5.84 -3.92; Cu -2.53 5.84 -3.92; Cu 1.26 -1.77 -7.17; Cu -1.27 -1.77 -7.17; Cu 5.05 4.26 3.56; Cu 5.05 5.48 1.31; Cu -6.32 -4.31 0.91; Cu 1.26 -4.97 -5.77; Cu -1.27 -4.97 -5.77; Cu 1.26 5.31 5.48; Cu -1.27 5.31 5.48; Cu -5.06 -2.86 -5.26; Cu 0.00 4.78 -6.27; Cu 1.26 -3.31 7.10; Cu -1.27 -3.31 7.10; Cu 3.79 2.59 -6.58; Cu -3.80 2.59 -6.58; Cu -6.33 -3.97 -3.32; Cu 6.32 4.82 -2.10; Cu 2.53 4.78 -6.27; Cu -2.53 4.78 -6.27; Cu 5.05 3.13 5.80; Cu 3.79 -1.77 -7.18; Cu -3.80 -1.77 -7.18; Cu 0.00 2.03 8.14; Cu -5.06 -4.37 5.18; Cu -3.80 -4.97 -5.77; Cu 6.32 3.69 -4.34; Cu 3.79 5.32 5.47; Cu 5.05 0.41 -6.87; Cu -5.06 -1.11 6.79; Cu -0.01 -3.92 -7.61; Cu 5.05 5.84 -3.93; Cu -3.80 -3.30 7.10; Cu 2.53 2.03 8.13; Cu -2.53 2.03 8.13; Cu 1.26 -0.02 8.74; Cu -1.27 -0.02 8.74; Cu 1.26 4.19 7.72; Cu -1.27 4.19 7.72; Cu 2.52 -3.92 -7.61; Cu -2.53 -3.92 -7.61; Cu -6.33 -5.42 3.24; Cu 1.26 1.46 -8.80; Cu -1.27 1.46 -8.80; Cu 0.00 -0.68 -9.09; Cu -0.01 -5.48 7.39; Cu 0.00 3.66 -8.49; Cu 0.00 -2.25 9.02; Cu 5.05 4.78 -6.26; Cu 2.52 -0.68 -9.09; Cu -2.53 -0.68 -9.09; Cu 3.79 -0.02 8.74; Cu -3.80 -0.02 8.74; Cu 2.52 -5.49 7.40; Cu -2.53 -5.49 7.40; Cu 3.79 4.20 7.71; Cu 2.52 3.66 -8.49; Cu -2.53 3.66 -8.49; Cu 2.53 -2.25 9.02; Cu -2.53 -2.25 9.02; Cu 3.79 1.46 -8.80; Cu -3.80 1.46 -8.80; Cu 5.05 2.03 8.13; Cu -6.33 -4.97 -5.77; Cu 6.32 5.32 5.47; Cu 1.26 -2.90 -9.43; Cu -1.27 -2.90 -9.43; Cu -5.06 -3.92 -7.61; Cu -6.32 -3.30 7.10; Cu 1.26 5.88 -8.21; Cu -1.27 5.88 -8.21; Cu 1.26 -4.45 9.33; Cu -1.27 -4.45 9.33; Cu -5.06 -0.68 -9.09; Cu 1.26 3.04 9.96; Cu -1.27 3.04 9.96; Cu -5.06 -5.49 7.40; Cu 5.05 3.66 -8.49; Cu 3.79 -2.90 -9.43; Cu -3.80 -2.90 -9.43; Cu -5.06 -2.25 9.02; Cu 3.79 5.88 -8.21; Cu 6.32 4.20 7.71; Cu 0.00 1.05 10.82; Cu 0.00 5.26 9.63; Cu 0.00 2.43 -10.72; Cu -3.80 -4.45 9.33; Cu 1.26 -1.20 10.90; Cu -1.27 -1.20 10.90; Cu 3.79 3.04 9.96; Cu 2.53 1.05 10.82; Cu -2.53 1.05 10.82; Cu 1.26 0.33 -11.14; Cu -1.27 0.33 -11.14; Cu 2.53 5.27 9.63; Cu -2.53 5.27 9.63; Cu 2.53 2.43 -10.72; Cu -2.53 2.43 -10.72; Cu 0.00 -1.84 -11.20; Cu 0.00 -4.88 -10.29; Cu 1.26 4.73 -10.38; Cu -1.27 4.73 -10.38; Cu 3.79 -1.20 10.90; Cu -3.80 -1.20 10.90; Cu 2.53 -1.84 -11.20; Cu -2.53 -1.84 -11.20; Cu 2.53 -4.88 -10.29; Cu -2.53 -4.88 -10.29; Cu 3.79 0.33 -11.14; Cu -3.80 0.33 -11.14; Cu 0.00 -3.50 11.25; Cu 6.32 5.88 -8.21; Cu 5.05 1.05 10.82; Cu 3.79 4.73 -10.38; Cu 2.53 -3.50 11.25; Cu -2.53 -3.50 11.25; Cu 5.05 5.27 9.62; Cu 5.05 2.43 -10.72; Cu -6.32 -4.45 9.33; Cu 6.32 3.04 9.95; Cu 0.00 4.09 11.73; Cu -5.06 -1.84 -11.20; Cu -5.06 -4.88 -10.29; Cu 2.53 4.09 11.73; Cu -2.53 4.09 11.73; Cu -5.06 -3.50 11.25; Cu 1.26 -5.60 11.67; Cu -1.27 -5.60 11.67; Cu 6.32 4.73 -10.38; Cu 5.05 4.09 11.73; Cu -3.80 -5.60 11.67; Cu -6.32 -5.60 11.67"}, "run_times": ["relaxations with the learned potential PET-MAD, which propose the guest's sites, 4 runs (108 to 248 atoms): 140 to 825 s each on 16 vCPUs (AMD EPYC, Intel Xeon).", "r²SCAN relaxation, 5 runs (108 to 109 atoms): 110 to 409 s each on 8 vCPUs (AMD EPYC).", "r²SCAN single point, with a search for lower electronic states, in the DFT code, 13 runs (108 to 249 atoms): 37 to 151 s each on one H100.", "r²SCAN single point, with a search for lower electronic states, in the DFT code (109 atoms): 39 s on one H200.", "PBEsol stresses of the perfect crystal, for its lattice, in the DFT code (1 atoms): 4 s on 16 vCPUs (AMD EPYC).", "PBEsol single point, with a search for lower electronic states, in the DFT code, 7 runs (108 to 249 atoms): 25 to 83 s each on one H100.", "RPBE stresses of the perfect crystal, for its lattice, in the DFT code (1 atoms): 5 s on 16 vCPUs (AMD EPYC).", "RPBE single point, with a search for lower electronic states, in the DFT code, 7 runs (108 to 249 atoms): 25 to 90 s each on one H100.", "r²SCAN relaxation, 9 runs (248 to 249 atoms): 209 to 990 s each on 32 vCPUs (AMD EPYC, Intel Xeon).", "r²SCAN relaxation, 9 runs (248 to 249 atoms): 18 to 44 s each on one H100."]}